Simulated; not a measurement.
{"title": "Cu dissolved in ordered Ta₄N₃", "series": ["Cu in conducting nitrides, between the sites", "Cu in conducting nitrides, on a metal's site", "Cu in conducting nitrides, on a non-metal's site", "Guests in ordered Ta₄N₃, between the sites", "Guests in ordered Ta₄N₃, on the N site", "Guests in ordered Ta₄N₃, on the Ta site"], "method": "Plane-wave PAW DFT in our DFT code, in a neutral periodic cell of the ideal crystal, of fixed size, at 0 K, with no zero-point energy or spin–orbit coupling. The learned potential PET-MAD-S 1.6 proposed starting structures, and gives none of the values. r²SCAN relaxed them with quicker settings: a 2×2×2 k-mesh, a smearing of 0.2 eV, coarser grids, larger cores for a host's late metals, and plane waves that fade out around 390 eV. r²SCAN's energies are single points at those structures, on a 6×6×6 mesh (interpolated from a coarser one) with that cutoff at 510 eV and a search for lower electronic and magnetic states, and are extrapolated from a smearing of 0.1 eV to none. PBEsol, RPBE and optB86b-vdW gave single points on the coarse mesh, with spin only where r²SCAN has moments and with those structures stretched to each one's own lattice, and take r²SCAN's correction for the mesh. Tantalum has 13 valence electrons.", "definitions": "A solution energy is that of putting one guest atom in the crystal, and is positive where that costs energy. The guest comes from face-centred cubic Cu. A removed host atom joins its own pure element (body-centred cubic Ta; N₂ gas), so energies for different sites aren't for one equilibrium. A relaxation volume is by how much the defect would swell the crystal at a fixed shape (which the bulk modulus also assumes), from the cell's pressure. The strain energy is roughly what that swelling would take off the solution energy, and hasn't been taken off.", "known_errors": "These solution energies haven't been checked against measurements. In tests, a final mesh 1.6 times as dense moved 9 solution energies by 0.03 eV on average (0.9% of their size, and 0.06 eV at most). Cells of twice the size moved 15 solution energies by 0.05 eV on average (1.4% of their size, and 0.19 eV at most). VASP in our DFT code's place moved 9 solution energies by 0.01 eV on average (0.3% of their size, and 0.03 eV at most).", "host": {"name": "ordered Ta₄N₃", "structure": "Nb₄N₃ type, which is rock salt with ordered vacancies on a quarter of the nitrogen sites", "space_group": "I4/mmm (139)", "r²SCAN lattice constants, Å": [4.381, 4.381, 8.578], "r²SCAN bulk modulus, GPa": 324, "supercell": "112 sites, at least 12.26 Å from their images", "formation energy, eV per atom": {"r²SCAN": -1.06, "PBEsol": -1.1, "RPBE": -0.75, "optB86b-vdW": -1.09}, "r²SCAN mean Bader charges, e": {"Ta": 1.41, "N": -1.89}}, "sites": {"on the Ta site": {"solution energy, eV": {"against pure Ta": {"r²SCAN": 1.61, "PBEsol": 2.03, "RPBE": 1.51, "optB86b-vdW": 1.82}}, "agreement": "r²SCAN, PBEsol, RPBE and optB86b-vdW put it from 1.51 to 2.03 eV, a spread of 32% of r²SCAN's value.", "in r²SCAN": {"guest's nearest atoms' distances, Å": {"N": [2.31, 2.32, 2.32, 2.32], "Ta": [2.65, 2.65, 2.65, 2.65]}, "guest's Bader charge, e": 0.16, "guest's Bader volume, Å³": 11.5, "guest's moment, μB": 0.0, "relaxation volume, Å³": -0.8, "those distances in the perfect crystal, Å": {"N": [2.2, 2.2, 2.2, 2.2, 2.3]}, "guest's distance from the site, Å": 0.6, "largest move of a host atom, Å": 0.12, "strain energy of the fixed cell, eV": 0.0, "atoms around the guest (x y z from it, Å)": "N 0.00 2.18 0.76; N 0.00 -2.19 0.76; N -2.19 0.00 0.76; N 2.19 0.00 0.76; Ta 0.00 2.26 -1.40; Ta -2.26 0.00 -1.39; Ta 2.26 0.00 -1.39; Ta 0.00 -2.26 -1.39; N 0.00 0.00 3.01; Ta -2.16 2.16 0.89; Ta 2.16 2.16 0.89; Ta -2.16 -2.16 0.89; Ta 2.16 -2.16 0.89; Ta 0.00 0.00 -3.35; N -2.19 2.19 -1.39; N 2.19 2.19 -1.39; N -2.19 -2.19 -1.39; N 2.19 -2.19 -1.39", "each Wyckoff site's energy over the lowest, with the quicker settings, eV": [["4c", 1.06], ["4e", 0.0]]}}, "on the N site": {"solution energy, eV": {"against pure N": {"r²SCAN": 5.63, "PBEsol": 5.9, "RPBE": 4.96, "optB86b-vdW": 5.72}}, "agreement": "r²SCAN, PBEsol, RPBE and optB86b-vdW put it from 4.96 to 5.90 eV, a spread of 17% of r²SCAN's value.", "in r²SCAN": {"guest's nearest atoms' distances, Å": {"Ta": [2.37, 2.37, 2.37, 2.37, 2.39, 2.39]}, "guest's Bader charge, e": -1.33, "guest's Bader volume, Å³": 13.9, "guest's moment, μB": 0.0, "relaxation volume, Å³": 10.6, "those distances in the perfect crystal, Å": {"Ta": [2.19, 2.19, 2.19, 2.19, 2.3, 2.3]}, "guest's distance from the site, Å": 0.0, "largest move of a host atom, Å": 0.18, "strain energy of the fixed cell, eV": 0.09, "atoms around the guest (x y z from it, Å)": "Ta 2.37 0.00 0.00; Ta 0.00 -2.37 0.00; Ta 0.00 2.37 0.00; Ta -2.37 0.00 0.00; Ta 0.00 0.00 2.39; Ta 0.00 0.00 -2.39; N 2.21 0.00 -2.19; N 2.21 0.00 2.19; N 0.00 -2.21 -2.19; N 0.00 2.21 2.19; N 0.00 2.21 -2.19; N -2.22 0.00 -2.19; N 0.00 -2.21 2.19; N -2.21 0.00 2.19", "each Wyckoff site's energy over the lowest, with the quicker settings, eV": [["2a", 0.0], ["4d", 0.95]]}}, "added, as an interstitial": {"solution energy, eV": {"r²SCAN": 3.44, "PBEsol": 3.19, "RPBE": 3.36, "optB86b-vdW": 3.18}, "agreement": "r²SCAN, PBEsol, RPBE and optB86b-vdW put it from 3.18 to 3.44 eV, a spread of 8% of r²SCAN's value.", "in r²SCAN": {"form": "The guest lies off the sites, 1.99 Å from the nearest.", "guest's nearest atoms' distances, Å": {"Ta": [2.3, 2.3, 2.37, 2.37, 2.37, 2.37]}, "guest's Bader charge, e": -1.25, "guest's Bader volume, Å³": 13.4, "guest's moment, μB": 0.0, "relaxation volume, Å³": 11.3, "atoms around the guest (x y z from it, Å)": "Ta 0.00 0.00 2.30; Ta 0.00 0.00 -2.30; Ta 0.00 2.37 0.00; Ta -2.37 0.00 0.00; Ta 0.00 -2.37 0.00; Ta 2.37 0.00 0.00; N 0.00 2.20 -2.14; N -2.20 0.00 -2.14; N 0.00 -2.20 -2.14; N 0.00 2.20 2.14; N -2.20 0.00 2.14; N 2.20 0.00 2.14; N 0.00 -2.20 2.14; N 2.20 0.00 -2.14; N 2.19 -2.19 0.00; N -2.19 -2.19 0.00; N 2.19 2.19 0.00; N -2.19 2.19 0.00", "strain energy of the fixed cell, eV": 0.1}}}, "notes_on_the_results": {"doubts": ["In r²SCAN this ideal crystal would gain by forming vacancies at any chemical potentials, so a real one probably differs from it, and nothing is given for an equilibrium."]}, "run_times": ["r²SCAN relaxation of the perfect supercell, in our DFT code (112 atoms): 73 s on 16 vCPUs (AMD EPYC).", "r²SCAN single points at the full cutoff, on the fine mesh with a search for lower electronic states, and on the coarse mesh, in our DFT code, 3 runs (112 to 113 atoms): 1,028 to 1,738 s each on 16 vCPUs (AMD EPYC, Intel Xeon).", "single points in PBEsol, RPBE, optB86b-vdW, in our DFT code, 4 runs (112 to 113 atoms): 108 to 865 s each on 8 vCPUs (AMD EPYC, Intel Xeon).", "relaxations of a reference crystal or molecule in each functional, in our DFT code, 8 runs (1 to 7 atoms): 5 to 128 s each on 8 vCPUs (AMD EPYC).", "a search for single sites' forms with the learned potential PET-MAD-S 1.6, which only proposes structures, 2 runs (112 atoms): 233 to 240 s each on 4 vCPUs (AMD EPYC).", "r²SCAN relaxations of one site, in our DFT code, 2 runs (112 atoms): 165 to 285 s each on 8 vCPUs (AMD EPYC).", "r²SCAN single points at the full cutoff, on the fine mesh with a search for lower electronic states, and on the coarse mesh, in our DFT code, 3 runs (112 to 113 atoms): 807 to 2,984 s each on 32 vCPUs (AMD EPYC, Intel Xeon).", "a search for forms and paths with the learned potential PET-MAD-S 1.6, which only proposes structures, 2 runs (113 atoms): 1,650 to 2,300 s each on 8 vCPUs (AMD EPYC, Intel Xeon).", "a stretch of the search for the lowest path, which is many r²SCAN relaxations and elastic bands, in our DFT code, 8 runs (113 atoms): 226 to 3,391 s each on 16 vCPUs (AMD EPYC, Intel Xeon).", "a search for forms and paths with the learned potential PET-OMat-S 1.0, which only proposes structures (113 atoms): 3,765 s on 8 vCPUs (AMD EPYC).", "single points in HSE06, in our DFT code (113 atoms): 54 s on one H100."]}